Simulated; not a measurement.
{"property": "wetting of a surface by a metal: the energies of its first pseudomorphic layers", "metal": "Ti", "substrate": "bare TiC(100)", "series": ["Whole layers on bare TiC(100), by the metal", "Whole layers of Ti, by the substrate"], "slab": "The slab was cut from the bulk crystal, with 4 atomic layers. The lowest 2 are held at the bulk's places. Its cell has 8 atoms. ", "method": "Plane-wave PAW DFT, with a dipole correction, a 16×16 k-mesh shifted off Γ and 0.15 eV of Gaussian smearing, from which the energies are extrapolated to none. r²SCAN+rVV10 (cutoff 450 eV) chose the structures. PBEsol (420 eV), rev-vdW-DF2 (420 eV) and RPBE (420 eV) relaxed those again wherever they give a value, with no wider search. All are on r²SCAN+rVV10's lattice. In the DFT code each final energy had a search for lower electronic states with collinear spins, which doesn't try every magnetic order. There is no spin–orbit, zero-point or thermal term, and no vibrations were calculated. The free atom is in each method's lowest state, which needn't be the real atom's.", "search": "Each layer has one atom in the face's smallest cell. It was relaxed from several symmetric places on each of the lowest stacks so far. Each method then relaxed the best again from a shifted start with no symmetry, while the other places may be saddles. The face's smallest cell allows nothing with a longer period, such as a slightly denser or looser layer, a dislocation, a ripple, or an alloy or antiferromagnetic order within a layer, any of which could lie lower. The clean face is unreconstructed too, which favours wetting where the real one reconstructs.", "definitions": "A layer's energy is the best stack's with it less the best without it, for each atom, over the unstrained bulk metal. If the first is negative, a whole layer is lower than large islands on this bare surface, so the metal wets it in equilibrium. If it's positive, this pseudomorphic layer alone doesn't wet.", "known_errors": "This method missed our own mark against measurements. In r²SCAN+rVV10 the first layer's sign gave the observed growth in 29 of 35 pairs, and wrongly said 'wets' in 1 and 'does not wet' in 5, while guessing that metals alone are wetted gets 29. Most of the latter misses are cobalt's. Real growth needn't be in equilibrium, and no nitride or carbide was among those pairs. On twelve of their own faces, metals' layers, which should be zero, were within 0.04 eV of it (about 1% of their cohesive energies). The smallest cell can hold a layer that isn't stable. ", "layers'_energies_over_the_bulk_metal_eV": {"layer 1": {"r²SCAN+rVV10": 0.0, "PBEsol": 0.14, "rev-vdW-DF2": 0.13, "RPBE": 0.17}, "layer 2": {"r²SCAN+rVV10": -0.25, "PBEsol": -0.34, "rev-vdW-DF2": -0.34, "RPBE": -0.32}, "layer 3": {"r²SCAN+rVV10": 0.18, "PBEsol": 0.16, "rev-vdW-DF2": 0.16, "RPBE": 0.17}}, "agreement_on_the_sign": {"layer 1": "too close to tell, as a value is within 0.04 eV of zero", "layer 2": "all 4 methods agree", "layer 3": "all 4 methods agree"}, "first_layer's_change_of_the_surface_energy_J_per_m2": {"r²SCAN+rVV10": 0.0, "PBEsol": 0.24, "rev-vdW-DF2": 0.22, "RPBE": 0.28}, "first_layer's_binding_against_free_atoms_eV": {"r²SCAN+rVV10": 4.87, "PBEsol": 5.68, "rev-vdW-DF2": 5.26, "RPBE": 4.65}, "free_atom's_unpaired_electrons": {"r²SCAN+rVV10": 4.0, "PBEsol": 4.0, "rev-vdW-DF2": 3.5, "RPBE": 3.7}, "bulk_metal_cohesive_energy_eV": {"r²SCAN+rVV10": 4.87, "PBEsol": 5.82, "rev-vdW-DF2": 5.38, "RPBE": 4.81}, "in_r²SCAN+rVV10": {"surface_cell_ang": [[2.542, -1.695], [1.695, 2.542]], "bulk_metal": "hcp, with a = 2.928 Å and c = 4.625 Å", "principal_strains_of_the_layers_percent": {"against fcc (100) at the same volume per atom": [5.5, 5.5]}, "clean_slab": {"work_function_eV": 4.52}, "with 1 layer": {"neighbours_beneath_from_the_first_layer_up": ["1 C at 2.04 Å, and straight above C at a depth of 2.04 Å"], "top_layer's_other_places_over_this_one_eV": {"2 C at 2.33 Å and 2 Ti at 2.62 Å": 0.62, "1 Ti at 2.53 Å, and straight above Ti at a depth of 2.53 Å": 1.9}, "bader_charges_from_the_first_layer_up_e": [0.46], "Hirshfeld_moments_from_the_first_layer_up_muB": [1.48], "top_layer's_d_band_centre_within_-10_to_8_eV_of_the_Fermi_level_eV": 1.36, "work_function_eV": 4.09, "atoms_ang": ["Ti 0.000 0.000 2.000", "C 2.118 0.424 2.000", "C 0.000 0.000 4.160", "Ti 2.118 0.424 4.160", "Ti 0.000 0.000 6.295", "C 2.118 0.424 6.325", "Ti 2.118 0.424 8.392", "C 0.000 0.000 8.540", "Ti 0.000 0.000 10.581"]}, "with 2 layers": {"neighbours_beneath_from_the_first_layer_up": ["1 C at 2.10 Å, and straight above C at a depth of 2.10 Å", "4 Ti at 2.78 Å, and straight above Ti at a depth of 4.01 Å"], "Hirshfeld_moments_from_the_first_layer_up_muB": [-0.18, 0.67], "top_layer's_d_band_centre_within_-10_to_8_eV_of_the_Fermi_level_eV": 1.1, "work_function_eV": 4.03, "atoms_ang": ["Ti 0.000 0.000 2.000", "C 2.118 0.424 2.000", "C 0.000 0.000 4.160", "Ti 2.118 0.424 4.160", "Ti 0.000 0.000 6.287", "C 2.118 0.424 6.330", "Ti 2.118 0.424 8.390", "C 0.000 0.000 8.548", "Ti 0.000 0.000 10.645", "Ti 2.118 0.424 12.396"]}, "with 3 layers": {"neighbours_beneath_from_the_first_layer_up": ["1 C at 2.10 Å, and straight above C at a depth of 2.10 Å", "4 Ti at 2.83 Å, and straight above Ti at a depth of 4.07 Å", "4 Ti at 2.81 Å, and straight above Ti at a depth of 3.63 Å"], "Hirshfeld_moments_from_the_first_layer_up_muB": [0.34, -0.04, 0.99], "top_layer's_d_band_centre_within_-10_to_8_eV_of_the_Fermi_level_eV": 1.16, "work_function_eV": 4.04, "atoms_ang": ["Ti 0.000 0.000 2.000", "C 2.118 0.424 2.000", "C 0.000 0.000 4.160", "Ti 2.118 0.424 4.160", "Ti 0.000 0.000 6.291", "C 2.118 0.424 6.330", "Ti 2.118 0.424 8.394", "C 0.000 0.000 8.540", "Ti 0.000 0.000 10.635", "Ti 2.118 0.424 12.466", "Ti 4.237 0.847 14.265"]}}, "run_times": ["r²SCAN+rVV10 relaxation of a clean slab (8 atoms): 42 s on 16 vCPUs (AMD EPYC).", "r²SCAN+rVV10 relaxation of whole layers, with the search for lower states, in the DFT code, 8 runs (9 to 11 atoms): 110 to 599 s each on 8 vCPUs (AMD EPYC).", "r²SCAN+rVV10 relaxation of whole layers from a shifted start, with no symmetry, in the DFT code, 7 runs (9 to 11 atoms): 78 to 216 s each on 8 vCPUs (AMD EPYC).", "PBEsol relaxation of a clean slab (8 atoms): 7 s on 16 vCPUs (AMD EPYC).", "PBEsol relaxation of whole layers, with the search for lower states, in the DFT code, 3 runs (9 to 11 atoms): 52 to 95 s each on 8 vCPUs (AMD EPYC).", "PBEsol relaxation of whole layers from a shifted start, with no symmetry, in the DFT code, 3 runs (9 to 11 atoms): 60 to 179 s each on 8 vCPUs (AMD EPYC, Intel Xeon).", "rev-vdW-DF2 relaxation of a clean slab (8 atoms): 9 s on 16 vCPUs (AMD EPYC).", "rev-vdW-DF2 relaxation of whole layers, with the search for lower states, in the DFT code, 3 runs (9 to 11 atoms): 55 to 94 s each on 8 vCPUs (AMD EPYC).", "rev-vdW-DF2 relaxation of whole layers from a shifted start, with no symmetry, in the DFT code, 3 runs (9 to 11 atoms): 52 to 138 s each on 8 vCPUs (AMD EPYC).", "RPBE relaxation of a clean slab (8 atoms): 9 s on 16 vCPUs (AMD EPYC).", "RPBE relaxation of whole layers, with the search for lower states, in the DFT code, 3 runs (9 to 11 atoms): 50 to 79 s each on 8 vCPUs (AMD EPYC, Intel Xeon).", "RPBE relaxation of whole layers from a shifted start, with no symmetry, in the DFT code, 3 runs (9 to 11 atoms): 84 to 114 s each on 8 vCPUs (AMD EPYC).", "r²SCAN+rVV10 single point of a clean slab, with the search for lower states, in the DFT code (8 atoms): 41 s on 16 vCPUs (AMD EPYC).", "r²SCAN+rVV10 states of a free atom in the DFT code (1 atoms): 146 s on 8 vCPUs (AMD EPYC).", "r²SCAN+rVV10 relaxation of a bulk metal in the DFT code (2 atoms): 12 s on 8 vCPUs (AMD EPYC).", "PBEsol single point of a clean slab, with the search for lower states, in the DFT code (8 atoms): 27 s on 16 vCPUs (AMD EPYC).", "PBEsol states of a free atom in the DFT code (1 atoms): 24 s on 8 vCPUs (AMD EPYC).", "PBEsol relaxation of a bulk metal in the DFT code (2 atoms): 9 s on 8 vCPUs (AMD EPYC).", "rev-vdW-DF2 single point of a clean slab, with the search for lower states, in the DFT code (8 atoms): 26 s on 16 vCPUs (AMD EPYC).", "rev-vdW-DF2 states of a free atom in the DFT code (1 atoms): 72 s on 8 vCPUs (AMD EPYC).", "rev-vdW-DF2 relaxation of a bulk metal in the DFT code (2 atoms): 9 s on 8 vCPUs (AMD EPYC).", "RPBE single point of a clean slab, with the search for lower states, in the DFT code (8 atoms): 24 s on 16 vCPUs (AMD EPYC).", "RPBE states of a free atom in the DFT code (1 atoms): 65 s on 8 vCPUs (AMD EPYC).", "RPBE relaxation of a bulk metal in the DFT code (2 atoms): 9 s on 8 vCPUs (AMD EPYC)."]}